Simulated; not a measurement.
{"material": "I4₁/a CaMoO₄(001) on Pnna GeAsSe(001)", "family": "junctions of semiconductors and insulators", "design": {"substrate": "GeAsSe", "film": "CaMoO4", "fit": 1}, "method": "One abrupt interface between two stoichiometric slabs in vacuum, at 0 K, with the film strained to the substrate. Each crystal was relaxed beforehand in r²SCAN+rVV10 in VASP. The learned potential PET-MAD ranked its faces and endings, and with D3 chose the arrangement, and but for a ferromagnet set the film's thinning and inner displacements and each slab's far face, which DFT holds as they are. r²SCAN+rVV10 in our DFT code (PAW, 480 eV, dipole correction) relaxed up to 6 Å on each side of the interface, and the same atoms of each slab alone, for up to three pairs of endings. The values are those of the pair with the highest work of separation less what its two cuts cost in the potential. Band edges are those of the unstrained bulk crystals in HSE06, plus any spin–orbit shift from r²SCAN in VASP, lined up by the atoms' potentials in each slab's middle, and followed to the interface along any field there.", "check_against_measurements": {"summary": "The valence offsets were compared with published measurements on 103 pairs, whatever face was measured, and the conduction offsets on 40, many of them derived from measured gaps. They were 0.91 and 0.93 eV off (root mean square). Half of the valence offsets were within 0.38 eV, but 19 missed by over 1 eV, and the worst by 3.9 eV. Sorted afterwards, those with a face that is said to be made neutral by a partly filled plane, or with a warning of a field, did no better than predicting no change, and those with a gap of over 6 eV were about 1.2 eV off. The work and the dipole are unchecked. About a fifth of the library was added after this comparison: most of its magnets, ordered alloys and semimetals, every crystal of over 24 atoms, and those with Pr, Nd or a noble gas.", "properties": {"valence offset": {"bar": "missed, with a mean error in a change of 0.92 eV, against a bar of 0.35 and 1.76 for predicting no change", "least_change_taken_as_resolved": "0.95 eV"}, "conduction offset": {"bar": "missed, with a mean error in a change of 0.70 eV, against a bar of 0.35 and 1.42 for predicting no change", "least_change_taken_as_resolved": "0.95 eV"}}}, "known_limit": "Our DFT code often warns that a k-mesh, which is shifted off Γ, lacks the crystal's symmetry. For 107 bulk crystals with that warning, the HSE06 gaps were within 0.1 eV of VASP's. Its effect on the slabs is untested.", "warnings": ["Nothing tests whether the two crystals would react, or whether this interface could be grown. Other faces, endings or oxygen contents can give very different values."], "substrate": {"formula": "GeAsSe", "space_group": "Pnna", "lattice_lengths_A": [5.091, 10.189, 11.843], "face": "(001)", "cells_in_the_ending": 1, "outer_planes_before_relaxing": "As₂Se₂, Ge₃ at 1.6 Å, Ge at 1.8 Å", "hse06_gap_eV": 2.28, "spin_orbit_coupling_included": true, "bare_ionisation_energy_eV": 6.04, "bare_electron_affinity_eV": 3.76}, "film": {"formula": "CaMoO4", "space_group": "I4_1/a", "lattice_lengths_A": [5.209, 5.209, 11.305], "face": "(001)", "cells_in_the_ending": 1, "outer_planes_before_relaxing": "O₂, CaMo at 1.0 Å, O₂ at 1.9 Å, O₂ at 2.8 Å", "hse06_gap_eV": 4.82, "spin_orbit_coupling_included": true, "bare_ionisation_energy_eV": 8.5, "bare_electron_affinity_eV": 3.68}, "fit": "2 cells of CaMoO₄(001) on 1 of GeAsSe(001), with [100] along [100], in 51.9 Å² and 132 atoms; the film is strained by −2.2% and −2.3% in the plane and +2.0% along its normal", "values": {"valence_offset_eV": -2.25, "conduction_offset_eV": 0.29, "work_of_separation_J_per_m2": 0.33, "shortest_distance_across_A": 3.09, "interface_dipole_eV": 0.21, "alignment": "straddling (type I), with the lower conduction edge in GeAsSe and the higher valence edge in GeAsSe"}, "standard_errors": {}, "definitions": {"valence_offset_eV": "The film's valence edge less the substrate's.", "conduction_offset_eV": "The film's conduction edge less the substrate's.", "work_of_separation_J_per_m2": "The energy to part the interface into two relaxed slabs, with the film still strained.", "shortest_distance_across_A": "The shortest distance between an atom of the substrate and one of the film.", "interface_dipole_eV": "How far joining raises the film's levels against the substrate's, from where a common vacuum level puts them."}, "search": ["the learned potential PET-MAD, with D3's dispersion, relaxed 32 placings, and has a work of separation of 0.31 J/m² for this one", "GeAsSe ends, before relaxing and in one cell of its face, in As₂Se₂, Ge₃ at 1.6 Å, Ge at 1.8 Å", "CaMoO₄ ends, before relaxing and in one cell of its face, in O₂, CaMo at 1.0 Å, O₂ at 1.9 Å, O₂ at 2.8 Å"], "other_endings": [], "bonding": "shortest distance across 3.09 Å (O–As, the film's atom first); contacts within 1.17 times their covalent radii and 0.7 Å of both atoms' shortest: Ca–Se 3.9 per nm² at 3.46 Å", "structure": {"cell_A": [[5.091, 0.0, 0.0], [0.0, 10.189, 0.0], [0.0, 0.0, 56.0]], "symbols": "Se Se As As Ge Ge Ge Ge As As Se Se Se Se As As Ge Ge Ge Ge As As Se Se Se Se As As Ge Ge Ge Ge As As Se Se Se Se As As Ge Ge Ge Ge As As Se Se O O Ca Mo O O O O Ca Mo O O O O Ca Mo O O O O Ca Mo O O O O Ca Mo O O O O Ca Mo O O O O Ca Mo O O O O Ca Mo O O O O Ca Mo O O O O Ca Mo O O O O Ca Mo O O O O Ca Mo O O O O Ca Mo O O O O Ca Mo O O", "substrate_atoms": 48, "positions_from_the_learned_potential_A": [[4.74, 1.58, 6.69], [2.9, 8.61, 6.69], [0.4, 5.96, 6.96], [2.15, 4.23, 6.97], [3.82, 10.19, 8.17], [1.52, 7.64, 8.37], [1.03, 2.56, 8.36], [3.82, 5.1, 8.57], [0.41, 9.31, 9.77], [2.15, 0.88, 9.76], [4.72, 3.49, 10.04], [2.92, 6.7, 10.04], [0.36, 6.69, 12.67], [2.18, 3.5, 12.67], [4.69, 0.87, 12.9], [2.95, 9.32, 12.9], [1.27, 5.09, 14.15], [3.6, 2.55, 14.33], [4.04, 7.64, 14.33], [1.27, 0.0, 14.5], [4.69, 4.22, 15.76], [2.95, 5.97, 15.76], [0.36, 8.6, 15.99], [2.18, 1.59, 15.99], [4.73, 1.59, 18.59], [2.91, 8.6, 18.59], [0.4, 5.97, 18.82], [2.15, 4.22, 18.82], [3.82, 0.0, 20.07], [1.5, 7.64, 20.25], [1.05, 2.55, 20.25], [3.82, 5.09, 20.43], [0.4, 9.32, 21.68], [2.15, 0.87, 21.68], [4.73, 3.5, 21.91], [2.91, 6.69, 21.91], [0.38, 6.71, 24.51], [2.18, 3.51, 24.52], [4.71, 0.88, 24.84], [2.95, 9.35, 24.84], [1.28, 5.11, 26.0], [3.59, 2.59, 26.2], [4.06, 7.64, 26.19], [1.28, 0.02, 26.45], [4.71, 4.24, 27.6], [2.95, 5.98, 27.6], [0.38, 8.56, 27.87], [2.18, 1.66, 27.88], [2.14, 6.49, 49.31], [0.41, 3.74, 49.31], [3.82, 5.12, 48.28], [1.28, 2.57, 48.33], [0.01, 6.8, 47.4], [2.55, 3.43, 47.41], [2.52, 5.94, 46.43], [0.04, 4.29, 46.44], [3.82, 2.57, 45.49], [1.28, 5.12, 45.47], [0.48, 6.36, 44.5], [2.08, 3.87, 44.5], [4.63, 3.88, 43.57], [3.03, 6.36, 43.57], [1.28, 2.57, 42.58], [3.83, 5.12, 42.59], [2.57, 4.34, 41.6], [5.08, 5.89, 41.6], [5.08, 3.34, 40.68], [2.57, 6.89, 40.68], [1.28, 5.12, 39.7], [3.82, 2.57, 39.69], [3.03, 3.81, 38.71], [4.63, 6.42, 38.71], [2.08, 6.43, 37.8], [0.48, 3.82, 37.8], [3.82, 5.12, 36.81], [1.28, 2.57, 36.82], [0.02, 6.89, 35.84], [2.54, 3.34, 35.83], [2.52, 5.91, 34.88], [0.04, 4.32, 34.88], [3.82, 2.56, 33.93], [1.28, 5.12, 33.9], [0.43, 6.35, 32.94], [2.12, 3.88, 32.94], [4.7, 3.84, 32.01], [2.94, 6.39, 32.02], [1.27, 2.55, 31.1], [3.82, 5.12, 31.12], [2.67, 4.26, 30.11], [4.97, 5.97, 30.11], [2.14, 1.4, 49.31], [0.41, 8.83, 49.31], [3.82, 0.03, 48.28], [1.28, 7.67, 48.33], [0.01, 1.71, 47.4], [2.55, 8.53, 47.41], [2.52, 0.85, 46.43], [0.04, 9.38, 46.44], [3.82, 7.67, 45.49], [1.28, 0.02, 45.47], [0.48, 1.27, 44.5], [2.08, 8.97, 44.5], [4.63, 8.97, 43.57], [3.03, 1.27, 43.57], [1.28, 7.66, 42.58], [3.83, 0.02, 42.59], [2.57, 9.44, 41.6], [5.08, 0.79, 41.6], [5.08, 8.44, 40.68], [2.57, 1.8, 40.68], [1.28, 0.02, 39.7], [3.82, 7.66, 39.69], [3.03, 8.91, 38.71], [4.63, 1.33, 38.71], [2.08, 1.33, 37.8], [0.48, 8.91, 37.8], [3.82, 0.02, 36.81], [1.28, 7.66, 36.82], [0.02, 1.8, 35.84], [2.54, 8.44, 35.83], [2.52, 0.8, 34.88], [0.03, 9.43, 34.88], [3.82, 7.67, 33.93], [1.28, 0.02, 33.91], [0.45, 1.27, 32.95], [2.1, 8.96, 32.95], [4.69, 8.95, 31.99], [2.96, 1.29, 31.99], [1.27, 7.67, 31.1], [3.82, 0.02, 31.06], [2.66, 9.33, 30.08], [4.98, 0.89, 30.08]], "relaxed_positions_A": [[4.74, 1.58, 6.69], [2.9, 8.61, 6.69], [0.4, 5.96, 6.96], [2.15, 4.23, 6.97], [3.82, 10.19, 8.17], [1.52, 7.64, 8.37], [1.03, 2.56, 8.36], [3.82, 5.1, 8.57], [0.41, 9.31, 9.77], [2.15, 0.88, 9.76], [4.72, 3.49, 10.04], [2.92, 6.7, 10.04], [0.36, 6.69, 12.67], [2.18, 3.5, 12.67], [4.69, 0.87, 12.9], [2.95, 9.32, 12.9], [1.27, 5.09, 14.15], [3.6, 2.55, 14.33], [4.04, 7.64, 14.33], [1.27, 0.0, 14.5], [4.69, 4.22, 15.76], [2.95, 5.97, 15.76], [0.36, 8.6, 15.99], [2.18, 1.59, 15.99], [4.73, 1.59, 18.59], [2.91, 8.6, 18.59], [0.4, 5.97, 18.82], [2.15, 4.22, 18.82], [3.82, 0.0, 20.07], [1.5, 7.64, 20.25], [1.05, 2.55, 20.25], [3.82, 5.09, 20.43], [0.4, 9.32, 21.68], [2.15, 0.87, 21.68], [4.73, 3.5, 21.91], [2.91, 6.69, 21.91], [0.38, 6.72, 24.51], [2.18, 3.5, 24.5], [4.71, 0.87, 24.83], [2.94, 9.35, 24.83], [1.28, 5.11, 25.98], [3.6, 2.59, 26.18], [4.05, 7.63, 26.18], [1.28, 0.02, 26.46], [4.71, 4.25, 27.59], [2.94, 5.98, 27.59], [0.37, 8.55, 27.87], [2.19, 1.67, 27.87], [2.14, 6.49, 49.29], [0.41, 3.74, 49.29], [3.82, 5.12, 48.26], [1.27, 2.57, 48.31], [0.01, 6.8, 47.38], [2.55, 3.43, 47.39], [2.52, 5.94, 46.41], [0.03, 4.29, 46.41], [3.82, 2.57, 45.46], [1.28, 5.12, 45.45], [0.48, 6.36, 44.48], [2.08, 3.87, 44.48], [4.62, 3.88, 43.55], [3.03, 6.36, 43.54], [1.28, 2.57, 42.56], [3.82, 5.12, 42.57], [2.57, 4.34, 41.58], [5.08, 5.89, 41.58], [5.08, 3.34, 40.66], [2.57, 6.89, 40.66], [1.28, 5.12, 39.68], [3.82, 2.57, 39.67], [3.03, 3.81, 38.69], [4.62, 6.42, 38.69], [2.08, 6.42, 37.78], [0.48, 3.82, 37.78], [3.82, 5.12, 36.79], [1.28, 2.57, 36.8], [0.02, 6.89, 35.81], [2.53, 3.34, 35.81], [2.5, 5.91, 34.88], [0.05, 4.32, 34.88], [3.82, 2.56, 33.91], [1.28, 5.12, 33.89], [0.42, 6.35, 32.93], [2.13, 3.88, 32.93], [4.72, 3.84, 32.05], [2.93, 6.39, 32.05], [1.28, 2.56, 31.09], [3.82, 5.11, 31.16], [2.68, 4.26, 30.14], [4.96, 5.97, 30.14], [2.14, 1.4, 49.29], [0.41, 8.83, 49.29], [3.82, 0.02, 48.26], [1.27, 7.66, 48.31], [0.01, 1.71, 47.38], [2.55, 8.53, 47.39], [2.52, 0.85, 46.41], [0.03, 9.38, 46.41], [3.82, 7.66, 45.46], [1.28, 0.02, 45.45], [0.48, 1.27, 44.48], [2.08, 8.97, 44.48], [4.62, 8.97, 43.55], [3.03, 1.27, 43.54], [1.28, 7.66, 42.56], [3.82, 0.02, 42.57], [2.57, 9.44, 41.58], [5.08, 0.79, 41.58], [5.08, 8.44, 40.66], [2.57, 1.8, 40.66], [1.28, 0.02, 39.68], [3.82, 7.66, 39.67], [3.03, 8.91, 38.69], [4.62, 1.33, 38.69], [2.08, 1.33, 37.78], [0.48, 8.91, 37.78], [3.82, 0.02, 36.79], [1.28, 7.66, 36.8], [0.02, 1.8, 35.81], [2.53, 8.43, 35.81], [2.51, 0.81, 34.88], [0.04, 9.42, 34.88], [3.82, 7.67, 33.91], [1.28, 0.02, 33.89], [0.44, 1.27, 32.94], [2.11, 8.96, 32.94], [4.7, 8.95, 32.01], [2.94, 1.28, 32.01], [1.28, 7.67, 31.09], [3.82, 0.02, 31.09], [2.67, 9.34, 30.1], [4.98, 0.89, 30.1]], "largest_force_eV_per_A": 0.065}, "run_times": ["structure search with the learned potential PET-MAD and D3 (132 atoms): 308 s on 16 vCPUs (AMD EPYC).", "r²SCAN+rVV10 potentials and edges of a bulk crystal in our DFT code, 2 runs (12 to 24 atoms): 6 to 32 s each on 16 vCPUs (AMD EPYC, Intel Xeon).", "HSE06 band edges of a bulk crystal in our DFT code (24 atoms): 33 s on 60 vCPUs (Intel Xeon).", "HSE06 band edges of a bulk crystal in our DFT code (12 atoms): 10 s on 16 vCPUs (AMD EPYC).", "r²SCAN+rVV10 relaxation of a slab in our DFT code, 3 runs (48 to 132 atoms): 31 to 301 s each on 16 vCPUs (AMD EPYC).", "r²SCAN+rVV10 single point of a slab in our DFT code, 3 runs (48 to 132 atoms): 22 to 108 s each on 16 vCPUs (AMD EPYC)."]}